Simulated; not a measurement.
{"formula": "CdGaCl4", "space_group": "P-1", "property": "band gap", "method": {"name": "HSE06, without phonons or spin–orbit coupling, but for the values that name the coupling", "program": "dft", "known_error": "In our tests on 31 oxides and halides of Zn, Cd, Ga, In, Ge, Sn or Sb, HSE06's gap was nearly always narrower than the measured one, by 0.55 eV on average."}, "notes": ["Coordinates of k are in the reciprocal axes of the conventional cell."], "structure": {"cell": {"a": 6.43, "b": 6.43, "c": 9.253, "alpha": 82.93, "beta": 76.44, "gamma": 59.72}, "sites": [["Cd", "2i", 0.0532, 0.4922, 0.3556], ["Ga", "2i", 0.2508, 0.8343, 0.7398], ["Cl", "2i", 0.0924, 0.8383, 0.1732], ["Cl", "2i", 0.2042, 0.5233, 0.8292], ["Cl", "2i", 0.3342, 0.8337, 0.5009], ["Cl", "2i", 0.4545, 0.1827, 0.1681]], "relaxed_in": "r²SCAN+rVV10", "starting_structure": "a guess, made by putting other elements into another crystal's structure, and relaxing or resizing it with learned potentials"}, "values": {"band_gap_eV": 3.69, "gap_type": "indirect", "valence_top_at": "zone-boundary point k = (0.5, 0.5, 0)", "conduction_bottom_at": "zone-boundary point k = (0, 0, 0.5)", "least_direct_gap_eV": 3.97, "least_direct_gap_at": "zone-boundary point k = (0, 0, 0.5)", "band_gap_with_spin_orbit_eV": 3.69}, "ground_state": {"method": "r²SCAN+rVV10", "program": "dft", "energy_above_hull_meV_per_atom": 52, "band_gap_eV": 3.14, "magnetic_order": "none"}, "notes_on_the_results": {"notes": ["Spin–orbit coupling doesn't change the gap in r²SCAN on this structure, and so is taken not to change HSE06's."]}, "run_times": {"this_property": ["HSE06 single point with band energies (12 atoms, 18 k-points, bands at 7 k-points): 34 s on 16 vCPUs (Intel Xeon).", "r²SCAN single point (12 atoms, 32 k-points): 14 s on 4 vCPUs (Intel Xeon).", "r²SCAN single point (12 atoms, 144 k-points): 15 s on 16 vCPUs (Intel Xeon).", "r²SCAN single point with band energies, 2 runs (12 atoms, 32 k-points): 6 s (bands at 52 k-points) and 16 s (bands at 145 k-points) on 16 vCPUs.", "r²SCAN+SOC single point with band energies (12 atoms, 32 k-points, with a search for the band edges over many further k-points): 13 s on 16 vCPUs (AMD EPYC).", "Together these used 23 vCPU-minutes.", "Of these, the runs added for a study of the band edges with spin–orbit coupling (methods run: r²SCAN, r²SCAN+SOC) used 14 vCPU-minutes.", "A calculation may also rest on runs that weren't added for it."]}}